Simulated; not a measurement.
{"material": "Cmcm Gd₃NbO₇(100) on F-43m ZrCoBi(110)", "family": "junctions of semiconductors and insulators", "design": {"substrate": "ZrCoBi", "film": "Gd3NbO7", "fit": 1}, "method": "One abrupt interface between two stoichiometric slabs in vacuum, at 0 K, with the film strained to the substrate. Indices are on the axes of each space group's standard setting. Each crystal was relaxed beforehand in r²SCAN+rVV10 in VASP. The learned potential PET-MAD ranked its faces and endings, and with D3 chose the arrangement, and but for magnetic metals and some other magnets set the film's thinning and inner displacements and each slab's far face, which DFT holds as they are. r²SCAN+rVV10 in our DFT code (PAW, 480 eV, dipole correction) relaxed up to 6 Å on each side of the interface, and the same atoms of each slab alone, for up to three pairs of endings. The values are those of the pair with the highest work of separation less the cost of its two cuts, which is the potential's less what the bare slabs gain in DFT. Band edges are those of the unstrained bulk crystals in HSE06, plus any spin–orbit shift from r²SCAN in VASP, lined up by the atoms' potentials in each slab's middle, and followed to the interface along any field there.", "check_against_measurements": {"summary": "The valence offsets were compared with published measurements on 103 pairs, whatever face was measured, and the conduction offsets on 40, many of them derived from measured gaps. They were 0.91 and 0.93 eV off (root mean square). Half of the valence offsets were within 0.38 eV, but 19 missed by over 1 eV, and the worst by 3.9 eV. Sorted afterwards, those with a face that is said to be made neutral by a partly filled plane, or with a warning of a field, did no better than predicting no change, and those with a gap of over 6 eV were about 1.2 eV off. The work and the dipole are unchecked. About a fifth of the library was added after this comparison: most of its magnets, ordered alloys and semimetals, every crystal of over 24 atoms, and those with Pr, Nd or a noble gas.", "properties": {"valence offset": {"bar": "missed, with a mean error in a change of 0.92 eV, against a bar of 0.35 and 1.76 for predicting no change", "least_change_taken_as_resolved": "0.95 eV"}, "conduction offset": {"bar": "missed, with a mean error in a change of 0.70 eV, against a bar of 0.35 and 1.42 for predicting no change", "least_change_taken_as_resolved": "0.95 eV"}}}, "known_limit": "Where our DFT code holds a lanthanide's 4f shell in the core, it uses pslibrary's PAW files with an added f projector. That projector was set by agreement with VASP, so a repeat in VASP isn't wholly independent. Our DFT code often warns that a k-mesh, which is shifted off Γ, lacks the crystal's symmetry. For 107 bulk crystals with that warning, the HSE06 gaps were within 0.1 eV of VASP's. Its effect on the slabs is untested.", "warnings": ["The 4f electrons of Gd are held in the core, as for a trivalent atom, by pslibrary's PAW files with an added f projector that was set by agreement with VASP.", "Nothing tests how far the two crystals would react in time, or whether this interface could be grown. Other faces, endings or oxygen contents can give very different values."], "caution": "Some of these results are doubtful; see the notes after them.", "substrate": {"formula": "ZrCoBi", "space_group": "F-43m", "lattice_lengths_A": [6.167, 6.167, 6.167], "face": "(110)", "cells_in_the_ending": 1, "outer_planes_before_relaxing": "ZrCoBi, ZrCoBi at 2.2 Å", "on_the_relaxed_bare_face": "each element's outermost atom lies at a depth of 0.0 Å for Bi, 0.4 Å for Zr and 0.5 Å for Co", "hse06_gap_eV": 1.3, "r2scan_rvv10_gap_without_spin_orbit_coupling_eV": 1.14, "spin_orbit_coupling_included": true, "bare_ionisation_energy_eV": 4.5, "bare_electron_affinity_eV": 3.21}, "film": {"formula": "Gd3NbO7", "space_group": "Cmcm", "lattice_lengths_A": [7.429, 10.543, 7.512], "face": "(100)", "cells_in_the_ending": 1, "outer_planes_before_relaxing": "O, Gd₂O₃ at 0.7 Å, Gd₂Nb₂O₆ at 2.3 Å (the cut goes through a plane of Gd₂O₄, and leaves it partly filled, with O)", "on_the_relaxed_bare_face": "each element's outermost atom lies at a depth of 0.0 Å for O, 0.3 Å for Gd and 2.1 Å for Nb", "note": "The lattice lengths are the unstrained crystal's, and the bare levels the strained film's.", "hse06_gap_eV": 4.26, "r2scan_rvv10_gap_without_spin_orbit_coupling_eV": 3.24, "spin_orbit_coupling_included": true, "bare_ionisation_energy_eV": 5.52, "bare_electron_affinity_eV": 1.26}, "fit": "1 cell of Gd₃NbO₇(100) on 3 of ZrCoBi(110), with [001] along [1-1-2], in 80.7 Å² and 209 atoms; the film is strained by +1.3% and +0.5% in the plane and +0.0% along its normal", "values": {"valence_offset_eV": -2.86, "conduction_offset_eV": 0.1, "work_of_separation_J_per_m2": 1.5, "shortest_distance_across_A": 1.99, "interface_dipole_eV": -1.84, "alignment": "between types I and II, as the two conduction edges are nearly level"}, "standard_errors": {}, "definitions": {"valence_offset_eV": "The film's valence edge less the substrate's.", "conduction_offset_eV": "The film's conduction edge less the substrate's.", "work_of_separation_J_per_m2": "The energy to part the interface into two relaxed slabs, with the film still strained.", "shortest_distance_across_A": "The shortest distance between an atom of the substrate and one of the film.", "interface_dipole_eV": "How far joining raises the film's levels against the substrate's, from where a common vacuum level puts them."}, "search": ["the learned potential PET-MAD, with D3's dispersion, relaxed 80 placings of 3 pairs of endings, and has a work of separation of 1.66 J/m² for this one", "ZrCoBi ends, before relaxing and in one cell of its face, in ZrCoBi, ZrCoBi at 2.2 Å", "Gd₃NbO₇ ends, before relaxing and in one cell of its face, in O, Gd₂O₃ at 0.7 Å, Gd₂Nb₂O₆ at 2.3 Å (the cut goes through a plane of Gd₂O₄, and leaves it partly filled, with O)", "the potential has no spin, and was given Y in place of Gd"], "other_endings": ["in the same DFT with Gd₃NbO₇ ending in Gd₂O₄, Gd₂Nb₂O₆ at 1.7 Å (the cut goes through a plane of Gd₄O₄, and leaves it partly filled, with Gd₂O₄), which ranks 0.15 J/m² behind: valence offset −3.11 eV, conduction offset −0.14 eV, dipole −2.89 eV and work of separation 1.35 J/m², with a bare ionisation energy of 4.72 eV for Gd₃NbO₇ and O–Zr nearest across (its joined cell's furthest atom, of O, moved 0.90 Å; less sure, for states deep in a bare slab's gap and an unsettled relaxation)", "in the same DFT with Gd₃NbO₇ ending in Gd₂, O₄ at 0.5 Å, Gd₂Nb₂O₆ at 2.0 Å (the cut goes through a plane of Gd₄O₄, and leaves it partly filled, with Gd₂), which ranks 0.36 J/m² behind: valence offset −2.87 eV, conduction offset +0.09 eV, dipole −1.87 eV and work of separation 1.23 J/m², with a bare ionisation energy of 5.50 eV for Gd₃NbO₇ and O–Zr nearest across (its joined cell's furthest atom, of O, moved 0.79 Å; less sure, for a field in a slab, states deep in a bare slab's gap, a rearranged bare slab and an unsettled relaxation)"], "bonding": "shortest distance across 1.99 Å (O–Co, the film's atom first); contacts within 1.17 times their covalent radii and 0.7 Å of both atoms' shortest: O–Co 2.5 per nm² at 1.99–2.12 Å, O–Zr 3.7 per nm² at 2.04–2.14 Å, Gd–Bi 5.0 per nm² at 2.97–3.45 Å, Gd–Co 1.2 per nm² at 3.38 Å", "structure": {"cell_A": [[4.361, 6.167, 0.0], [-8.722, 6.167, 0.0], [0.0, 0.0, 56.0]], "symbols": "Zr Co Bi Zr Co Bi Zr Co Bi Zr Co Bi Zr Co Bi Zr Co Bi Zr Co Bi Zr Co Bi Zr Co Bi Zr Co Bi Zr Co Bi Zr Co Bi Zr Co Bi Zr Co Bi Zr Co Bi Zr Co Bi Zr Co Bi Zr Co Bi Zr Co Bi Zr Co Bi Zr Co Bi Zr Co Bi Zr Co Bi Zr Co Bi Zr Co Bi Zr Co Bi Zr Co Bi Zr Co Bi Zr Co Bi Zr Co Bi Zr Co Bi Zr Co Bi Zr Co Bi O Gd Gd O O O Gd Gd Nb Nb O O O O O O O O O O Gd Gd Gd Gd O O O O Gd Gd Nb Nb O O O O O O O O O O Gd Gd Gd Gd O O O O Gd Gd Nb Nb O O O O O O O O O O Gd Gd Gd Gd O O O O Gd Gd Nb Nb O O O O O O O O O O Gd Gd Gd Gd O O O O Gd Gd Nb Nb O O O O O O O O O Gd Gd O", "substrate_atoms": 99, "positions_from_the_learned_potential_A": [[-4.36, 6.14, 7.27], [-2.18, 10.78, 7.34], [-4.36, 9.21, 6.9], [-2.18, 9.27, 9.23], [-4.36, 7.67, 9.27], [-6.54, 6.2, 9.37], [-4.36, 6.15, 11.51], [-2.18, 10.79, 11.5], [-4.36, 9.24, 11.46], [-2.18, 9.25, 13.65], [-4.36, 7.71, 13.65], [-2.18, 6.17, 13.65], [-4.36, 12.33, 15.83], [-6.54, 4.63, 15.83], [-4.36, 9.25, 15.83], [-2.18, 9.25, 18.01], [-4.36, 7.71, 18.01], [-2.18, 6.17, 18.01], [-4.36, 6.17, 20.19], [-2.18, 10.79, 20.19], [-4.36, 9.25, 20.19], [-2.18, 9.25, 22.37], [-4.36, 7.71, 22.37], [-2.18, 6.17, 22.37], [-4.32, 6.15, 24.54], [-2.18, 10.77, 24.5], [-4.37, 9.25, 24.52], [-2.18, 9.25, 26.68], [-4.34, 7.63, 26.63], [-2.12, 6.15, 26.82], [-4.44, 6.1, 28.82], [-2.23, 10.75, 28.67], [-4.5, 9.22, 28.71], [-4.36, 12.3, 7.27], [2.18, 4.61, 7.34], [-0.0, 3.04, 6.9], [2.18, 3.11, 9.23], [-0.0, 1.5, 9.27], [2.18, 6.2, 9.37], [-4.36, 12.32, 11.51], [2.18, 4.62, 11.5], [-0.0, 3.07, 11.46], [-6.54, 9.25, 13.65], [0.0, 1.54, 13.65], [-6.54, 6.17, 13.65], [-0.0, 6.17, 15.83], [2.18, 4.63, 15.83], [0.0, 3.08, 15.83], [-6.54, 9.25, 18.01], [0.0, 1.54, 18.01], [-6.54, 6.17, 18.01], [0.0, 0.0, 20.19], [2.18, 4.63, 20.19], [-0.0, 3.08, 20.19], [-6.54, 9.25, 22.37], [0.0, 1.54, 22.37], [-6.54, 6.17, 22.37], [4.34, 6.16, 24.53], [2.17, 4.64, 24.55], [-0.02, 3.09, 24.53], [2.12, 3.13, 26.68], [-0.01, 1.6, 26.72], [-6.55, 6.21, 26.59], [-8.59, 6.1, 28.81], [2.17, 4.82, 28.9], [0.16, 3.1, 29.05], [-0.0, 6.14, 7.27], [-2.18, 4.61, 7.34], [-0.0, 9.21, 6.9], [-2.18, 3.11, 9.23], [-0.0, 7.67, 9.27], [-2.18, 6.2, 9.37], [0.0, 6.15, 11.51], [-2.18, 4.62, 11.5], [-0.0, 9.24, 11.46], [-2.18, 3.08, 13.65], [0.0, 7.71, 13.65], [2.18, 6.17, 13.65], [-4.36, 6.17, 15.83], [-2.18, 4.63, 15.83], [0.0, 9.25, 15.83], [-2.18, 3.08, 18.01], [-0.0, 7.71, 18.01], [2.18, 6.17, 18.01], [0.0, 6.17, 20.19], [-2.18, 4.63, 20.19], [0.0, 9.25, 20.19], [-2.18, 3.08, 22.37], [-0.0, 7.71, 22.37], [2.18, 6.17, 22.37], [-0.01, 6.17, 24.56], [-2.17, 4.63, 24.59], [-4.34, 3.08, 24.55], [-2.14, 3.12, 26.81], [0.02, 7.71, 26.72], [2.16, 6.23, 26.74], [0.02, 6.15, 29.25], [-2.07, 4.73, 29.4], [-4.37, 3.1, 28.87], [-6.19, 7.67, 49.1], [-4.26, 7.31, 48.87], [-2.01, 2.34, 48.8], [-4.19, 5.39, 47.89], [-1.63, 4.41, 48.71], [0.31, 7.74, 48.81], [-4.62, 10.92, 46.8], [-7.1, 8.0, 47.18], [-0.28, 7.89, 47.03], [-2.5, 4.97, 47.11], [-0.65, 1.42, 47.52], [-4.11, 8.8, 47.4], [-3.0, 2.98, 46.95], [-1.94, 6.9, 47.28], [-7.13, 5.85, 46.78], [2.01, 4.06, 46.96], [-1.22, 4.34, 45.72], [0.67, 6.96, 45.76], [-3.48, 5.64, 45.43], [-1.21, 9.05, 45.82], [-1.5, 1.99, 45.44], [-3.37, 7.93, 45.47], [0.96, 4.72, 45.21], [-5.69, 5.18, 45.32], [0.62, 2.37, 44.92], [3.2, 5.95, 44.97], [-5.56, 7.57, 44.97], [-3.77, 10.06, 44.89], [-0.26, 8.06, 43.49], [-2.43, 4.97, 43.5], [-4.62, 11.13, 43.5], [-6.8, 8.05, 43.5], [-4.72, 4.32, 43.5], [-0.15, 5.62, 43.5], [-7.31, 6.09, 43.5], [2.44, 3.85, 43.49], [-2.43, 2.63, 43.5], [-2.45, 7.31, 43.5], [-5.59, 7.46, 42.05], [-3.68, 10.16, 42.05], [0.7, 2.48, 42.05], [3.17, 5.96, 42.05], [-5.85, 5.06, 41.76], [0.97, 4.88, 41.76], [-3.39, 7.96, 41.51], [-1.49, 1.98, 41.51], [-3.66, 5.57, 41.23], [-1.2, 9.04, 41.23], [-1.23, 4.38, 41.23], [0.68, 7.08, 41.24], [-4.62, 11.14, 39.78], [-6.8, 8.06, 39.78], [-0.26, 8.05, 39.78], [-2.44, 4.97, 39.78], [-0.36, 1.24, 39.78], [-4.51, 8.7, 39.78], [-2.95, 3.01, 39.78], [-1.92, 6.93, 39.78], [-6.79, 5.72, 39.78], [1.91, 4.23, 39.78], [-1.23, 4.38, 38.33], [0.68, 7.07, 38.33], [-3.66, 5.56, 38.33], [-1.19, 9.04, 38.33], [-1.49, 1.98, 38.04], [-3.39, 7.96, 38.05], [0.97, 4.88, 37.8], [-5.85, 5.06, 37.8], [0.71, 2.48, 37.51], [3.17, 5.95, 37.51], [-5.59, 7.47, 37.52], [-3.69, 10.16, 37.52], [-0.27, 7.91, 36.2], [-2.52, 4.97, 36.42], [-4.66, 11.07, 36.09], [-6.82, 7.97, 36.13], [-4.7, 4.59, 36.0], [-0.24, 5.6, 36.09], [-7.37, 6.12, 36.08], [2.39, 3.87, 36.08], [-2.45, 2.71, 36.14], [-2.57, 7.21, 36.13], [-5.62, 7.6, 34.59], [-3.7, 10.1, 34.66], [0.63, 2.48, 34.68], [3.22, 5.97, 34.59], [-5.87, 4.85, 34.12], [1.03, 4.9, 34.35], [-3.45, 7.91, 34.15], [-1.49, 2.05, 34.2], [-3.85, 5.51, 33.26], [-1.23, 8.74, 34.35], [-1.06, 4.58, 33.36], [0.82, 7.18, 34.12], [-4.72, 11.18, 32.53], [-6.99, 8.06, 32.76], [-0.24, 8.09, 32.77], [-2.42, 5.04, 32.2], [-0.48, 1.42, 32.33], [-4.17, 8.91, 32.23], [-2.87, 2.98, 32.47], [-1.9, 7.02, 32.49], [-7.04, 5.88, 32.61], [2.02, 4.07, 32.66], [0.38, 6.96, 31.13], [-3.09, 6.11, 30.38], [-1.08, 9.56, 31.96], [-1.92, 1.76, 30.84], [-2.67, 8.45, 30.89], [3.18, 5.83, 30.33]], "relaxed_positions_A": [[-4.36, 6.14, 7.27], [-2.18, 10.78, 7.34], [-4.36, 9.21, 6.9], [-2.18, 9.27, 9.23], [-4.36, 7.67, 9.27], [-6.54, 6.2, 9.37], [-4.36, 6.15, 11.51], [-2.18, 10.79, 11.5], [-4.36, 9.24, 11.46], [-2.18, 9.25, 13.65], [-4.36, 7.71, 13.65], [-2.18, 6.17, 13.65], [-4.36, 12.33, 15.83], [-6.54, 4.63, 15.83], [-4.36, 9.25, 15.83], [-2.18, 9.25, 18.01], [-4.36, 7.71, 18.01], [-2.18, 6.17, 18.01], [-4.36, 6.17, 20.19], [-2.18, 10.79, 20.19], [-4.36, 9.25, 20.19], [-2.18, 9.25, 22.37], [-4.36, 7.71, 22.37], [-2.18, 6.17, 22.37], [-4.32, 6.15, 24.56], [-2.19, 10.79, 24.52], [-4.37, 9.24, 24.54], [-2.2, 9.27, 26.71], [-4.33, 7.62, 26.69], [-2.09, 6.16, 26.84], [-4.41, 6.01, 28.8], [-2.22, 10.74, 28.69], [-4.59, 9.15, 28.81], [-4.36, 12.3, 7.27], [2.18, 4.61, 7.34], [-0.0, 3.04, 6.9], [2.18, 3.11, 9.23], [-0.0, 1.5, 9.27], [2.18, 6.2, 9.37], [-4.36, 12.32, 11.51], [2.18, 4.62, 11.5], [-0.0, 3.07, 11.46], [-6.54, 9.25, 13.65], [0.0, 1.54, 13.65], [-6.54, 6.17, 13.65], [0.0, 6.17, 15.83], [2.18, 4.63, 15.83], [0.0, 3.08, 15.83], [-6.54, 9.25, 18.01], [0.0, 1.54, 18.01], [-6.54, 6.17, 18.01], [0.0, 0.0, 20.19], [2.18, 4.63, 20.19], [0.0, 3.08, 20.19], [-6.54, 9.25, 22.37], [0.0, 1.54, 22.37], [-6.54, 6.17, 22.37], [4.34, 6.17, 24.55], [2.17, 4.64, 24.55], [-0.03, 3.09, 24.53], [2.12, 3.17, 26.67], [-0.01, 1.59, 26.72], [-6.54, 6.23, 26.62], [-8.65, 6.05, 28.77], [2.16, 4.81, 28.87], [0.21, 3.04, 29.07], [-0.0, 6.14, 7.27], [-2.18, 4.61, 7.34], [-0.0, 9.21, 6.9], [-2.18, 3.11, 9.23], [-0.0, 7.67, 9.27], [-2.18, 6.2, 9.37], [0.0, 6.15, 11.51], [-2.18, 4.62, 11.5], [-0.0, 9.24, 11.46], [-2.18, 3.08, 13.65], [0.0, 7.71, 13.65], [2.18, 6.17, 13.65], [-4.36, 6.17, 15.83], [-2.18, 4.63, 15.83], [0.0, 9.25, 15.83], [-2.18, 3.08, 18.01], [0.0, 7.71, 18.01], [2.18, 6.17, 18.01], [0.0, 6.17, 20.19], [-2.18, 4.63, 20.19], [0.0, 9.25, 20.19], [-2.18, 3.08, 22.37], [0.0, 7.71, 22.37], [2.18, 6.17, 22.37], [-0.01, 6.18, 24.56], [-2.17, 4.63, 24.6], [-4.35, 3.08, 24.57], [-2.14, 3.12, 26.81], [0.01, 7.72, 26.71], [2.13, 6.23, 26.74], [0.04, 6.1, 29.25], [-2.04, 4.71, 29.4], [-4.39, 3.04, 28.91], [-6.16, 7.64, 49.23], [-4.22, 7.28, 49.0], [-1.97, 2.31, 48.93], [-4.15, 5.36, 48.02], [-1.6, 4.38, 48.84], [0.35, 7.71, 48.93], [-4.58, 10.89, 46.93], [-7.06, 7.97, 47.31], [-0.25, 7.86, 47.16], [-2.46, 4.95, 47.24], [-0.61, 1.39, 47.65], [-4.08, 8.77, 47.53], [-2.97, 2.95, 47.08], [-1.91, 6.87, 47.41], [-7.09, 5.82, 46.91], [2.04, 4.03, 47.09], [-1.19, 4.31, 45.84], [0.71, 6.93, 45.88], [-3.45, 5.61, 45.56], [-1.17, 9.02, 45.95], [-1.46, 1.96, 45.57], [-3.33, 7.9, 45.6], [0.99, 4.69, 45.34], [-5.66, 5.16, 45.45], [0.65, 2.34, 45.04], [3.24, 5.92, 45.1], [-5.53, 7.54, 45.1], [-3.74, 10.03, 45.02], [-0.22, 8.03, 43.62], [-2.4, 4.94, 43.62], [-4.58, 11.11, 43.62], [-6.76, 8.02, 43.62], [-4.69, 4.29, 43.62], [-0.12, 5.59, 43.63], [-7.28, 6.06, 43.63], [2.48, 3.82, 43.62], [-2.39, 2.6, 43.62], [-2.42, 7.28, 43.63], [-5.55, 7.43, 42.18], [-3.65, 10.13, 42.18], [0.74, 2.45, 42.18], [3.2, 5.93, 42.18], [-5.81, 5.03, 41.89], [1.01, 4.85, 41.89], [-3.35, 7.93, 41.64], [-1.45, 1.95, 41.64], [-3.62, 5.54, 41.35], [-1.16, 9.01, 41.36], [-1.19, 4.35, 41.36], [0.71, 7.05, 41.36], [-4.58, 11.12, 39.9], [-6.76, 8.03, 39.91], [-0.22, 8.02, 39.91], [-2.4, 4.94, 39.91], [-0.33, 1.21, 39.91], [-4.48, 8.68, 39.91], [-2.92, 2.98, 39.91], [-1.88, 6.9, 39.91], [-6.75, 5.69, 39.91], [1.95, 4.2, 39.91], [-1.19, 4.35, 38.46], [0.71, 7.04, 38.46], [-3.62, 5.53, 38.46], [-1.16, 9.01, 38.46], [-1.45, 1.95, 38.17], [-3.35, 7.93, 38.18], [1.01, 4.85, 37.93], [-5.81, 5.04, 37.93], [0.74, 2.45, 37.64], [3.2, 5.92, 37.64], [-5.55, 7.44, 37.64], [-3.65, 10.13, 37.65], [-0.23, 7.99, 36.23], [-2.44, 4.95, 36.51], [-4.53, 11.15, 36.17], [-6.73, 8.07, 36.22], [-4.64, 4.38, 36.16], [-0.2, 5.59, 36.21], [-7.27, 6.08, 36.18], [2.46, 3.84, 36.2], [-2.37, 2.67, 36.24], [-2.52, 7.2, 36.22], [-5.58, 7.5, 34.7], [-3.71, 10.05, 34.79], [0.71, 2.42, 34.78], [3.27, 5.96, 34.72], [-5.87, 4.86, 34.28], [1.05, 4.9, 34.44], [-3.39, 7.85, 34.2], [-1.45, 2.07, 34.23], [-3.82, 5.44, 33.41], [-1.21, 8.75, 34.34], [-1.06, 4.47, 33.5], [0.84, 7.18, 34.19], [-4.67, 11.16, 32.52], [-6.89, 8.03, 32.76], [-0.21, 8.05, 32.76], [-2.42, 4.96, 32.29], [-0.42, 1.36, 32.39], [-4.17, 8.79, 32.28], [-2.85, 2.94, 32.48], [-1.85, 6.9, 32.6], [-6.97, 5.81, 32.67], [2.05, 4.06, 32.74], [0.39, 6.91, 31.19], [-3.14, 5.93, 30.51], [-1.1, 9.42, 31.89], [-1.87, 1.67, 30.82], [-2.68, 8.2, 30.88], [3.27, 5.75, 30.42]], "largest_force_eV_per_A": 0.088}, "notes_on_the_results": {"warnings": ["Alone, the slab of ZrCoBi has states deep in its gap, as a face that isn't fully reconstructed does. Its bare levels, the dipole and the work may therefore be far from a real surface's, and so may the line-up where the crystals hardly bond.", "Gd₃NbO₇'s bare levels, and so the dipole, are those of its partly filled plane, and may be far from a real surface's. So may the line-up, where the crystals hardly bond.", "Alone, the slab of Gd₃NbO₇ has rearranged, moving an atom of O by 1.2 Å. Its bare levels are that slab's, and the work is measured against it.", "Relaxation hadn't settled in the joined cell (0.09 eV/Å)."]}, "run_times": ["structure search with the learned potential PET-MAD and D3 (209 atoms): 1,290 s on 16 vCPUs (AMD EPYC).", "r²SCAN+rVV10 potentials and edges of a bulk crystal in our DFT code (3 atoms): 6 s on 16 vCPUs (AMD EPYC).", "HSE06 band edges of a bulk crystal in our DFT code (3 atoms): 12 s on 16 vCPUs (Intel Xeon).", "r²SCAN+rVV10 potentials and edges of a bulk crystal in our DFT code (22 atoms): 8 s on 16 vCPUs (AMD EPYC).", "HSE06 band edges of a bulk crystal in our DFT code (22 atoms): 48 s on 60 vCPUs (AMD EPYC).", "r²SCAN+rVV10 relaxation of a slab in our DFT code, 12 runs (110 to 209 atoms): 268 to 16,990 s each on 16 vCPUs (AMD EPYC, Intel Xeon).", "r²SCAN+rVV10 single point of a slab in our DFT code, 6 runs (110 to 209 atoms): 128 to 16,283 s each on 16 vCPUs (AMD EPYC, Intel Xeon).", "r²SCAN+rVV10 relaxation of a slab in our DFT code (99 atoms): 476 s on 16 vCPUs (Intel Xeon).", "r²SCAN+rVV10 single point of a slab in our DFT code (99 atoms): 151 s on 16 vCPUs (AMD EPYC)."]}